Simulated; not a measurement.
{"material": "I4/mmm BaO₂(110) on P6₃/mmc BN(0001)", "family": "junctions of semiconductors and insulators", "design": {"substrate": "BN", "film": "BaO2", "fit": 1}, "method": "One abrupt interface between two stoichiometric slabs in vacuum, at 0 K, with the film strained to the substrate. Indices are on the axes of each space group's standard setting. Each crystal was relaxed beforehand in r²SCAN+rVV10 in VASP. The learned potential PET-MAD ranked its faces and endings, and with D3 chose the arrangement, and but for magnetic metals and some other magnets set the film's thinning and inner displacements and each slab's far face, which DFT holds as they are. r²SCAN+rVV10 in our DFT code (PAW, 480 eV, dipole correction) relaxed up to 6 Å on each side of the interface, and the same atoms of each slab alone, for up to three pairs of endings. The values are those of the pair with the highest work of separation less the cost of its two cuts, which is the potential's less what the bare slabs gain in DFT. Band edges are those of the unstrained bulk crystals in HSE06, plus any spin–orbit shift from r²SCAN in VASP, lined up by the atoms' potentials in each slab's middle, and followed to the interface along any field there.", "check_against_measurements": {"summary": "The valence offsets were compared with published measurements on 103 pairs, whatever face was measured, and the conduction offsets on 40, many of them derived from measured gaps. They were 0.91 and 0.93 eV off (root mean square). Half of the valence offsets were within 0.38 eV, but 19 missed by over 1 eV, and the worst by 3.9 eV. Sorted afterwards, those with a face that is said to be made neutral by a partly filled plane, or with a warning of a field, did no better than predicting no change, and those with a gap of over 6 eV were about 1.2 eV off. The work and the dipole are unchecked. About a fifth of the library was added after this comparison: most of its magnets, ordered alloys and semimetals, every crystal of over 24 atoms, and those with Pr, Nd or a noble gas.", "properties": {"valence offset": {"bar": "missed, with a mean error in a change of 0.92 eV, against a bar of 0.35 and 1.76 for predicting no change", "least_change_taken_as_resolved": "0.95 eV"}, "conduction offset": {"bar": "missed, with a mean error in a change of 0.70 eV, against a bar of 0.35 and 1.42 for predicting no change", "least_change_taken_as_resolved": "0.95 eV"}}}, "known_limit": "Our DFT code often warns that a k-mesh, which is shifted off Γ, lacks the crystal's symmetry. For 107 bulk crystals with that warning, the HSE06 gaps were within 0.1 eV of VASP's. Its effect on the slabs is untested.", "warnings": ["Nothing tests how far the two crystals would react in time, or whether this interface could be grown. Other faces, endings or oxygen contents can give very different values."], "substrate": {"formula": "BN", "space_group": "P6_3/mmc", "lattice_lengths_A": [2.502, 2.502, 6.471], "face": "(0001)", "cells_in_the_ending": 1, "outer_planes_before_relaxing": "BN, BN at 3.2 Å", "on_the_relaxed_bare_face": "each element's outermost atom lies at a depth of 0.0 Å for B and 0.0 Å for N", "hse06_gap_eV": 5.52, "r2scan_rvv10_gap_without_spin_orbit_coupling_eV": 4.72, "spin_orbit_coupling_included": false, "bare_ionisation_energy_eV": 6.58, "bare_electron_affinity_eV": 1.07}, "film": {"formula": "BaO2", "space_group": "I4/mmm", "lattice_lengths_A": [3.79, 3.79, 6.813], "face": "(110)", "cells_in_the_ending": 1, "outer_planes_before_relaxing": "BaO₂, BaO₂ at 2.7 Å", "on_the_relaxed_bare_face": "each element's outermost atom lies at a depth of 0.0 Å for O and 0.0 Å for Ba", "note": "The lattice lengths are the unstrained crystal's, and the bare levels the strained film's.", "hse06_gap_eV": 3.86, "r2scan_rvv10_gap_without_spin_orbit_coupling_eV": 2.68, "spin_orbit_coupling_included": true, "bare_ionisation_energy_eV": 4.55, "bare_electron_affinity_eV": 0.69}, "fit": "2 cells of BaO₂(110) on 7 of BN(0001), with [1-11] along [1-100], in 38.0 Å² and 126 atoms; the film is strained by +4.1% and −0.1% in the plane and −0.8% along its normal", "values": {"valence_offset_eV": 1.97, "conduction_offset_eV": 0.31, "work_of_separation_J_per_m2": 0.41, "shortest_distance_across_A": 3.12, "interface_dipole_eV": -0.06, "alignment": "staggered (type II), with the lower conduction edge in BN and the higher valence edge in BaO₂"}, "standard_errors": {}, "definitions": {"valence_offset_eV": "The film's valence edge less the substrate's.", "conduction_offset_eV": "The film's conduction edge less the substrate's.", "work_of_separation_J_per_m2": "The energy to part the interface into two relaxed slabs, with the film still strained.", "shortest_distance_across_A": "The shortest distance between an atom of the substrate and one of the film.", "interface_dipole_eV": "How far joining raises the film's levels against the substrate's, from where a common vacuum level puts them."}, "search": ["the learned potential PET-MAD, with D3's dispersion, relaxed 32 placings, and has a work of separation of 0.45 J/m² for this one", "BN ends, before relaxing and in one cell of its face, in BN, BN at 3.2 Å", "BaO₂ ends, before relaxing and in one cell of its face, in BaO₂, BaO₂ at 2.7 Å"], "other_endings": [], "bonding": "shortest distance across 3.12 Å (O–B, the film's atom first); contacts within 1.17 times their covalent radii and 0.7 Å of both atoms' shortest: Ba–B 5.3 per nm² at 3.25–3.43 Å", "structure": {"cell_A": [[0.0, 4.334, 0.0], [-8.758, -2.167, 0.0], [0.0, 0.0, 50.4]], "symbols": "B N B N B N B N B N B N B N B N B N B N B N B N B N B N B N B N B N B N B N B N B N B N B N B N B N B N B N B N B N B N B N B N B N B N B N B N B N B N B N B N B N B N Ba O O Ba O O Ba O O Ba O O Ba O O Ba O O Ba O O Ba O O Ba O O Ba O O Ba O O Ba O O Ba O O Ba O O", "substrate_atoms": 84, "positions_from_the_learned_potential_A": [[-7.49, 1.44, 7.35], [-6.24, 0.72, 7.34], [-6.27, 0.71, 10.67], [-7.52, 1.44, 10.67], [-7.51, 1.44, 14.04], [-6.26, 0.72, 14.04], [-6.26, 0.72, 17.27], [-7.51, 1.44, 17.27], [-7.49, 1.44, 20.63], [-6.24, 0.72, 20.63], [-6.25, 0.71, 24.0], [-7.5, 1.43, 23.99], [-4.99, 1.44, 7.35], [-3.74, 0.72, 7.34], [-3.76, 0.71, 10.67], [-5.01, 1.44, 10.67], [-5.0, 1.44, 14.04], [-3.75, 0.72, 14.04], [-3.75, 0.72, 17.27], [-5.0, 1.44, 17.27], [-4.99, 1.44, 20.63], [-3.74, 0.72, 20.63], [-3.75, 0.71, 23.99], [-4.99, 1.43, 24.01], [-6.24, -0.72, 7.35], [-4.99, 2.89, 7.34], [-5.01, 2.88, 10.67], [-6.27, -0.73, 10.67], [-6.26, -0.72, 14.04], [-5.0, 2.89, 14.04], [-5.0, 2.89, 17.27], [-6.26, -0.72, 17.27], [-6.24, -0.72, 20.63], [-4.99, 2.89, 20.63], [-5.0, 2.88, 23.99], [-6.25, -0.73, 23.98], [-2.49, 1.44, 7.35], [-1.23, 0.72, 7.34], [-1.26, 0.71, 10.67], [-2.51, 1.44, 10.67], [-2.5, 1.44, 14.04], [-1.25, 0.72, 14.04], [-1.25, 0.72, 17.27], [-2.5, 1.44, 17.27], [-2.49, 1.44, 20.62], [-1.24, 0.72, 20.63], [-1.24, 0.7, 23.99], [-2.5, 1.43, 24.01], [-3.74, -0.72, 7.35], [-2.49, 2.89, 7.34], [-2.51, 2.88, 10.67], [-3.76, -0.73, 10.67], [-3.75, -0.72, 14.04], [-2.5, 2.89, 14.04], [-2.5, 2.89, 17.27], [-3.75, -0.72, 17.27], [-3.74, -0.72, 20.62], [-2.49, 2.89, 20.62], [-2.49, 2.88, 23.97], [-3.74, -0.74, 23.99], [-8.74, -0.72, 7.35], [-7.49, -1.44, 7.34], [-7.52, -1.45, 10.67], [-0.01, 1.44, 10.67], [0.0, 1.44, 14.04], [-7.51, -1.44, 14.04], [-7.51, -1.44, 17.27], [0.0, 1.44, 17.27], [-8.75, -0.72, 20.63], [-7.49, -1.45, 20.63], [-7.5, -1.46, 23.95], [-8.75, -0.74, 24.01], [-1.23, 3.61, 7.35], [-8.74, 0.72, 7.34], [-0.01, 2.88, 10.67], [-1.26, 3.6, 10.67], [-1.25, 3.61, 14.04], [0.0, 2.89, 14.04], [0.0, 2.89, 17.27], [-1.25, 3.61, 17.27], [-1.24, 3.61, 20.62], [-8.75, 0.72, 20.63], [-8.75, 0.71, 23.99], [-1.24, 3.6, 23.95], [-3.48, 1.92, 43.06], [-6.13, 0.89, 43.04], [-5.22, -0.29, 43.04], [-5.67, 0.3, 40.44], [-3.93, 2.52, 40.47], [-7.41, 2.41, 40.48], [-7.86, -1.32, 37.78], [-6.11, 0.9, 37.78], [-5.23, -0.3, 37.79], [-5.67, 0.3, 35.12], [-3.92, 2.52, 35.12], [-7.42, 2.41, 35.13], [-7.86, -1.32, 32.47], [-6.11, 0.9, 32.46], [-5.23, -0.3, 32.47], [-5.67, 0.3, 29.79], [-3.93, 2.52, 29.8], [-7.42, 2.41, 29.8], [-7.86, -1.35, 27.19], [-6.14, 0.86, 27.2], [-5.2, -0.28, 27.22], [-7.86, -1.33, 43.06], [-1.75, -0.2, 43.04], [-0.84, 2.96, 43.04], [-1.29, 3.55, 40.44], [-8.31, -0.73, 40.47], [-3.04, 1.33, 40.48], [-3.48, 1.93, 37.78], [-1.73, -0.19, 37.78], [-0.85, 2.95, 37.79], [-1.29, 3.55, 35.12], [-8.3, -0.73, 35.12], [-3.04, 1.33, 35.13], [-3.48, 1.93, 32.47], [-1.73, -0.19, 32.46], [-0.85, 2.95, 32.47], [-1.29, 3.54, 29.79], [-8.31, -0.73, 29.79], [-3.04, 1.33, 29.79], [-3.49, 1.93, 27.19], [-1.73, -0.2, 27.2], [-0.85, 2.95, 27.19]], "relaxed_positions_A": [[-7.49, 1.44, 7.35], [-6.24, 0.72, 7.34], [-6.27, 0.71, 10.67], [-7.52, 1.44, 10.67], [-7.51, 1.44, 14.04], [-6.26, 0.72, 14.04], [-6.26, 0.72, 17.27], [-7.51, 1.44, 17.27], [-7.5, 1.45, 20.62], [-6.25, 0.72, 20.62], [-6.25, 0.71, 24.0], [-7.51, 1.44, 23.97], [-4.99, 1.44, 7.35], [-3.74, 0.72, 7.34], [-3.76, 0.71, 10.67], [-5.01, 1.44, 10.67], [-5.0, 1.44, 14.04], [-3.75, 0.72, 14.04], [-3.75, 0.72, 17.27], [-5.0, 1.44, 17.27], [-5.0, 1.45, 20.62], [-3.74, 0.72, 20.62], [-3.75, 0.71, 23.95], [-5.0, 1.44, 23.99], [-6.24, -0.72, 7.35], [-4.99, 2.89, 7.34], [-5.01, 2.88, 10.67], [-6.27, -0.73, 10.67], [-6.26, -0.72, 14.04], [-5.0, 2.89, 14.04], [-5.0, 2.89, 17.27], [-6.26, -0.72, 17.27], [-6.25, -0.72, 20.62], [-4.99, 2.89, 20.62], [-5.0, 2.88, 23.97], [-6.26, -0.73, 23.96], [-2.49, 1.44, 7.35], [-1.23, 0.72, 7.34], [-1.26, 0.71, 10.67], [-2.51, 1.44, 10.67], [-2.5, 1.44, 14.04], [-1.25, 0.72, 14.04], [-1.25, 0.72, 17.27], [-2.5, 1.44, 17.27], [-2.49, 1.45, 20.62], [-1.24, 0.72, 20.62], [-1.25, 0.71, 23.95], [-2.5, 1.44, 23.96], [-3.74, -0.72, 7.35], [-2.49, 2.89, 7.34], [-2.51, 2.88, 10.67], [-3.76, -0.73, 10.67], [-3.75, -0.72, 14.04], [-2.5, 2.89, 14.04], [-2.5, 2.89, 17.27], [-3.75, -0.72, 17.27], [-3.74, -0.72, 20.62], [-2.49, 2.89, 20.62], [-2.49, 2.89, 23.93], [-3.75, -0.73, 23.95], [-8.74, -0.72, 7.35], [-7.49, -1.44, 7.34], [-7.52, -1.45, 10.67], [-0.01, 1.44, 10.67], [0.0, 1.44, 14.04], [-7.51, -1.44, 14.04], [-7.51, -1.44, 17.27], [0.0, 1.44, 17.27], [-8.75, -0.72, 20.62], [-7.5, -1.44, 20.62], [-7.5, -1.45, 23.92], [-8.76, -0.73, 23.96], [-1.23, 3.61, 7.35], [-8.74, 0.72, 7.34], [-0.01, 2.88, 10.67], [-1.26, 3.6, 10.67], [-1.25, 3.61, 14.04], [0.0, 2.89, 14.04], [0.0, 2.89, 17.27], [-1.25, 3.61, 17.27], [-1.24, 3.61, 20.62], [-8.75, 0.72, 20.62], [-8.76, 0.72, 23.95], [-1.25, 3.6, 23.9], [-3.48, 1.92, 43.0], [-6.12, 0.88, 42.98], [-5.21, -0.3, 42.98], [-5.67, 0.29, 40.38], [-3.92, 2.52, 40.41], [-7.41, 2.41, 40.42], [-7.85, -1.33, 37.72], [-6.11, 0.89, 37.72], [-5.22, -0.3, 37.73], [-5.66, 0.29, 35.06], [-3.92, 2.52, 35.06], [-7.41, 2.4, 35.07], [-7.85, -1.33, 32.41], [-6.11, 0.89, 32.4], [-5.22, -0.3, 32.41], [-5.66, 0.29, 29.74], [-3.92, 2.51, 29.74], [-7.41, 2.4, 29.74], [-7.85, -1.34, 27.15], [-6.13, 0.85, 27.12], [-5.18, -0.29, 27.15], [-7.86, -1.34, 43.0], [-1.74, -0.2, 42.98], [-0.83, 2.95, 42.98], [-1.29, 3.54, 40.38], [-8.3, -0.74, 40.41], [-3.03, 1.32, 40.42], [-3.48, 1.92, 37.72], [-1.73, -0.19, 37.72], [-0.85, 2.95, 37.73], [-1.29, 3.54, 35.06], [-8.3, -0.73, 35.06], [-3.04, 1.32, 35.07], [-3.48, 1.92, 32.41], [-1.73, -0.19, 32.4], [-0.85, 2.95, 32.41], [-1.29, 3.54, 29.74], [-8.3, -0.74, 29.74], [-3.03, 1.32, 29.74], [-3.48, 1.92, 27.14], [-1.72, -0.19, 27.13], [-0.83, 2.95, 27.13]], "largest_force_eV_per_A": 0.038}, "run_times": ["structure search with the learned potential PET-MAD and D3 (126 atoms): 546 s on 16 vCPUs (AMD EPYC).", "r²SCAN+rVV10 potentials and edges of a bulk crystal in our DFT code, 2 runs (3 to 4 atoms): 3 to 4 s each on 16 vCPUs (AMD EPYC, Intel Xeon).", "HSE06 band edges of a bulk crystal in our DFT code, 2 runs (3 to 4 atoms): 4 to 8 s each on 16 vCPUs (AMD EPYC).", "r²SCAN+rVV10 relaxation of a slab in our DFT code, 3 runs (42 to 126 atoms): 25 to 195 s each on 16 vCPUs (AMD EPYC, Intel Xeon).", "r²SCAN+rVV10 single point of a slab in our DFT code, 3 runs (42 to 126 atoms): 41 to 110 s each on 16 vCPUs (AMD EPYC, Intel Xeon)."]}